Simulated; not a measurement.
{"reaction": "Co(Me-amd)2 + BH3 → CoH(Me-amd) + BH2N(C(CH3)(NCH3))(CH3)", "what": "Exchange of ligands in the gas: Me-amd on Co changes places with H on the B of BH3.", "abbreviations": {"Me-amd": "N,N'-dimethylacetamidinate, C4H9N2"}, "about": "One reaction of two uncharged molecules in the gas. The first is a precursor for atomic layer or chemical vapour deposition, a fragment of one or the product of its earlier exchanges, and the other a co-reactant, etchant, by-product or radical that it may meet. Such reactions run where doses overlap, and are only analogues of those on a surface. The reaction was listed by rule, so the same pair may react faster in another way, and its molecules may never have been made. Each is taken as a monomer, though some, such as BH3 and many of Al's, dimerise. Formulas show which atoms are joined, and no multiple bonds.", "method": {"program": "PySCF 2.15.1, in Gaussian basis sets with density fitting. Elements beyond Kr have scalar-relativistic core potentials, and lighter ones no relativity.", "search": "The learned potential OrbMol-v2 searched each molecule's shapes, conformers and spins. It sought the path from random guesses with the bonds half made, and by drawing the free molecules together, and followed each saddle down on both sides. Isomers of one complex are taken to interconvert freely.", "structures": "The lowest few forms of each molecule and the lowest path's saddles were relaxed in ωB97X-D3(BJ), in def2-TZVP with def2-SVP on C and H. So were that path's intermediates, and the reactants' complex and the deepest one where the potential binds them by over 34 kJ/mol, in one whole spin. That functional also gave the harmonic vibrations (by finite differences), the dipoles, the Mayer bond orders and the Hirshfeld charges, whose free atoms are spherical, spin-restricted Hartree–Fock ones.", "energies": "Single points on those structures in def2-TZVPD, with no counterpoise correction. ωB97M-V is the main method, and each molecule has the spin that is lowest in it. Open shells are unrestricted, and so is a singlet saddle, pair's complex or molecule with a partly filled d shell, where ωB97X-D3(BJ) finds that lower. Those states were tested for stability only in that functional, from which the others start. The d⁰ molecules of Cr, Ru and Os were tested too, unless a doubt says otherwise, but are taken as open shells only where all four functionals prefer that by 8 kJ/mol or more, since exact exchange favours it. Other singlet molecules are restricted and untested. r²SCAN has no exact exchange, and usually puts barriers too low. Spin–orbit coupling is left out, but for the levels of free O, OH and halogen atoms, which are from separate first-order PBE0 runs in our DFT code.", "thermal_terms": "Ideal gases at 1 bar, of rigid rotors with unscaled harmonic vibrations, each in one conformer. The entropy of modes under about 100 cm⁻¹ is damped by Grimme's formula. All the methods share these terms.", "rates": "Transition-state theory from the free reactants over each saddle, with Eckart's tunnelling. That is in series with their meeting, as hard spheres 5 Å across, and with the products' parting, by detailed balance with such a meeting (or for a single product, with its falling apart at kT/h). They're forward rates, in the limit of high pressure, with any complex in a steady state. An error of 10 kJ/mol changes one eightfold at 300 °C. The shared entropies' error can be tenfold too, and isn't in the spread."}, "known_errors": ["Against measurements on small molecules, ωB97M-V missed three of our five marks. Its reaction enthalpies are off by 7 kJ/mol on average (8%) in 27 cases with no transition metal, which passed, and by 20 (24%) in 14 with one, which missed. Its 16 rates of abstraction are off threefold on average, which passed. Its 12 other rates are off twentyfold, and their changes between like cases by 106%, which missed. The worst are its only two of transition metals: Ti(NMe2)4 with NH3 is ten million times too slow, for no known reason, and Fe(CO)4 with H2, which changes spin, 20,000 times too fast. Its 20 activation energies are off by 7 kJ/mol (42%), which missed. In that order CCSD(T), which lacks that Ti case, is off by 6%, 16%, elevenfold, eightfold and 21%. Four more cases have no calculated rate. Nearly all the rates are of silanes and germanes, and none is of Mo, W, Ru, Rh or Ir, nor of an exchange between centres, a silylation, an addition to an oxo or a transfer of O.", "In 47 random cases with a rate, most of them small, a separate search from other random starts gave one over ten times higher in 1 (2%), by 300,000 times, and over ten times lower in 2.", "DFT refines only the potential's lowest saddle for a stage, unless that fails. "], "molecules": {"Co(Me-amd)2": {"spin": "quartet", "other_spins_over_it_kJ_mol": {"doublet": {"ωB97M-V": 30.2, "PW6B95-D3(BJ)": 22.3, "PBE0-D3(BJ)": 30.6, "r²SCAN-D4": 2.8}}, "reacting_bonds": ["Co–N 2.03 Å, order 0.54; summed over that group's 2 donor atoms, 1.08"], "charges_e": ["Co +0.37"], "dipole_D": 0.03, "symmetry_number": 4}, "BH3": {"spin": "singlet", "reacting_bonds": ["B–H 1.20 Å, order 0.98"], "charges_e": ["B +0.18"], "dipole_D": 0.0, "symmetry_number": 6}, "CoH(Me-amd)": {"spin": "quartet", "reacting_bonds": ["Co–H 1.59 Å, order 0.96"], "charges_e": ["Co +0.35"], "dipole_D": 4.06, "symmetry_number": 1}, "BH2N(C(CH3)(NCH3))(CH3)": {"spin": "singlet", "reacting_bonds": ["B–N 1.60 Å, order 0.81; summed over that group's 2 donor atoms, 1.62"], "charges_e": ["B +0.03"], "dipole_D": 4.23, "symmetry_number": 2}}, "reaction_enthalpy_at_298_K_kJ_mol": {"ωB97M-V": -2.9, "PW6B95-D3(BJ)": -15.2, "PBE0-D3(BJ)": -19.6, "r²SCAN-D4": -5.2, "range": "16.7 kJ/mol, 156% of their mean size", "signs": "agree"}, "of_which_zero_point_kJ_mol": 4.2, "reaction_entropy_at_298_K_J_mol_K": 47.5, "ωB97M-V_reaction_free_energy_at_1_bar_kJ_mol": {"100 °C": -21.0, "200 °C": -26.3, "300 °C": -31.6, "400 °C": -37.0}, "paths": [{"whole_spin": "quartet", "tries": 184, "path": "The lowest that one search found. A lower one may exist.", "another_search": "Those tries were in two searches, and the other's path is 2.9 powers of ten slower at 300 °C in ωB97M-V.", "stages": [{"no_barrier": "On the potential the free reactants can fall together into an intermediate with both the old and the new bonds with no barrier. ωB97X-D3(BJ) single points at 18 places on that approach, from +6 to -242 kJ/mol over those molecules in their lowest spins, show none over 4 kJ/mol, though one between two of them wouldn't show, and that functional and basis tend to bind more than ωB97M-V does."}, {"saddle_between": "an intermediate with both the old and the new bonds and the products' complex, by descents on the potential, whose saddle is like this one", "imaginary_mode_cm-1": "29i", "enthalpy_over_the_free_reactants_at_298_K_kJ_mol": {"ωB97M-V": -80.8, "PW6B95-D3(BJ)": -72.8, "PBE0-D3(BJ)": -78.4, "r²SCAN-D4": -80.4, "range": "8.0 kJ/mol, 10% of their mean size", "signs": "agree"}, "of_which_zero_point_kJ_mol": 11.5, "entropy_at_298_K_J_mol_K": -157.1, "parting": ["Co–N 2.10 Å, order 0.36", "B–H 3.40 Å, order 0.00"], "forming": ["Co–H 1.61 Å, order 0.94", "B–N 1.40 Å, order 1.35; summed over that group's 2 donor atoms, 1.37"], "charge_on_the_first_reactants_atoms_e": 0.22, "spin_on_them": 2.93, "structure_Å": "Co 0.00 0.00 0.00; C 1.68 2.23 -2.69; H 0.86 1.61 -3.06; H 2.63 1.81 -3.04; H 1.58 3.26 -3.09; N 1.68 2.23 -1.22; C 0.55 2.82 -0.62; C 0.30 4.29 -0.87; H 0.29 4.82 0.09; H 1.08 4.73 -1.50; H -0.68 4.45 -1.35; N -0.20 2.09 0.10; C -1.33 2.66 0.81; H -1.77 1.88 1.44; H -2.10 3.03 0.11; H -1.02 3.51 1.45; C 2.21 -1.30 2.15; H 3.03 -0.93 1.51; H 2.39 -0.92 3.17; H 2.30 -2.40 2.18; N 0.95 -0.86 1.60; C -0.21 -1.20 2.15; C -0.30 -2.06 3.38; H -1.32 -2.15 3.77; H 0.35 -1.66 4.18; H 0.07 -3.08 3.15; N -1.26 -0.72 1.50; C -2.62 -1.06 1.85; H -2.84 -2.14 1.76; H -3.31 -0.54 1.16; H -2.90 -0.75 2.87; B 2.65 1.58 -0.45; H 0.13 -0.41 -1.55; H 2.55 1.61 0.74; H 3.58 1.06 -1.01"}], "lowest_complexes_found": [{"what": "an intermediate with both the old and the new bonds", "enthalpy_over_the_free_reactants_at_298_K_kJ_mol": {"ωB97M-V": -227.9, "PW6B95-D3(BJ)": -234.1, "PBE0-D3(BJ)": -244.7, "r²SCAN-D4": -245.2, "range": "17.3 kJ/mol, 7% of their mean size", "signs": "agree"}, "entropy_at_298_K_J_mol_K": -169.7, "parting": ["Co–N 2.00 Å, order 0.55", "B–H 1.27 Å, order 0.71"], "forming": ["Co–H 1.85 Å, order 0.28", "B–N 1.54 Å, order 0.87"], "other_bonds_between_the_two": ["Co–B 2.21 Å, order 0.37", "Co–H 1.85 Å, order 0.28"], "charge_on_the_first_reactants_atoms_e": 0.22, "spin_on_them": 2.89}]}], "rates": {"caution": "Some of these results are doubtful; see the notes after them.", "°C": [100, 200, 300, 400], "log10_rate_constant_cm3_per_molecule_and_s": {"ωB97M-V": [-9.2, -9.2, -9.1, -9.1], "PW6B95-D3(BJ)": [-9.2, -9.2, -9.1, -9.2], "PBE0-D3(BJ)": [-9.2, -9.2, -9.1, -9.1], "r²SCAN-D4": [-9.2, -9.2, -9.1, -9.1], "range": [0.0, 0.0, 0.0, 0.1]}, "ωB97M-V_log10_chance_per_collision": [0.0, 0.0, 0.0, 0.0], "ωB97M-V_limited_at_300_°C_by": "the reactants' meeting, so this is only a ceiling, and the need to line up can make the real rate far lower", "ωB97M-V_tunnelling_factor_at_the_highest_saddle": [1.0, 1.0, 1.0, 1.0], "notes_on_the_results": {"caution": ["The other search's path has a saddle, whose enthalpy in ωB97M-V is -18 kJ/mol over the free reactants, and gives a log10 rate constant of -12.0 at 300 °C. The path here may go through as narrow a pass, whose entropy its ceiling leaves out, so the real rate may be as low as that."]}}, "doubts": ["Some of these results are doubtful; see the notes after them."], "notes_on_the_results": {"doubts": ["Only one of the two searches found the lowest saddle, and it found no other near it. So this pair's saddles are easily missed, and a far lower one may exist.", "Its highest saddle lies below the free reactants in electronic energy, where transition-state theory overstates the rate.", "At 100 °C and 1 bar a complex's free energy in ωB97M-V is 144 kJ/mol under both the free reactants' and the products'. So once collisions have cooled it the pair can be held there, and the products may come far more slowly than this rate, which counts only free reactants.", "The other search's path has a saddle, whose enthalpy in ωB97M-V is -18 kJ/mol over the free reactants, and gives a log10 rate constant of -12.0 at 300 °C. The path here may go through as narrow a pass, whose entropy its ceiling leaves out, so the real rate may be as low as that."]}, "run_times": ["search over shapes, conformers and spins, with the learned potential OrbMol-v2 (31 atoms): 229 s on 16 vCPUs (AMD EPYC).", "ωB97X-D3(BJ) relaxations and vibrations, and single points in four functionals, in PySCF (31 atoms): 16,410 s on 16 vCPUs (AMD EPYC).", "search over shapes, conformers and spins, with the learned potential OrbMol-v2, 3 runs (4 to 18 atoms): 12 to 88 s each on 4 vCPUs (AMD EPYC, Intel Xeon).", "ωB97X-D3(BJ) relaxations and vibrations, and single points in four functionals, in PySCF (4 atoms): 14 s on 4 vCPUs (AMD EPYC).", "ωB97X-D3(BJ) relaxations and vibrations, and single points in four functionals, in PySCF, 2 runs (17 to 18 atoms): 461 to 2,740 s each on 8 vCPUs (AMD EPYC, Intel Xeon).", "search for a reaction's path, with the learned potential OrbMol-v2, 2 runs (35 atoms): 1,779 to 2,364 s each on 16 vCPUs (AMD EPYC).", "ωB97X-D3(BJ) single points along a path, in PySCF, 2 runs (35 atoms): 9,823 to 13,394 s each on 16 vCPUs (AMD EPYC).", "ωB97X-D3(BJ) saddle search and vibrations, and single points in four functionals, in PySCF, 2 runs (35 atoms): 13,866 to 39,515 s each on 16 vCPUs (AMD EPYC).", "ωB97X-D3(BJ) relaxation of a complex, its vibrations, and single points in four functionals, in PySCF, 2 runs (35 atoms): 13,387 to 17,165 s each on 16 vCPUs (AMD EPYC, Intel Xeon)."]}